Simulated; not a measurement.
{"formula": "Mn3C2", "space_group": "Pnma", "property": "plasma frequency and Fermi velocity", "method": {"name": "r²SCAN", "program": "The DFT code and BoltzTraP2 26.3.1", "known_error": "In our tests on 28 metals, its plasma frequencies missed the measured ones by 13% in the median and were mostly too high, most of all in the magnets Fe and FeSn, at 1.7 and 2.6 times the measured."}, "notes": ["BoltzTraP2 interpolated the bands from 792 irreducible k-points. The sums over the Fermi surface are at 300 K, without spin–orbit coupling. The plasma frequency is Drude's, unscreened. All electrons are taken to have one mean free path λ, which isn't calculated. Correlations that make electrons heavier are left out.", "These are the figures of the magnetic order that is given, and can change much with that order.", "The remaining notes are on the crystal's structure and ground state.", "A non-collinear magnetic order, of which none was calculated, may be lower.", "r²SCAN can give a metal moments that are too large, or that the real one lacks, and can choose the wrong order."], "caution": "The crystal's structure or ground state is in some doubt; see the notes after the results.", "structure": {"cell": {"a": 5.724, "b": 2.84, "c": 11.264}, "sites": [["Mn", "4c", 0.0379, 0.25, 0.0979], ["Mn", "4c", 0.1656, 0.25, 0.7286], ["Mn", "4c", 0.3648, 0.25, 0.9281], ["C", "4c", 0.0993, 0.25, 0.2856], ["C", "4c", 0.2337, 0.25, 0.5445]], "relaxed_in": "r²SCAN", "starting_structure": "a guess, made by putting other elements into another crystal's structure, and relaxing or resizing it with learned potentials"}, "values": {"plasma_frequency_eV": 1.85, "rms_fermi_velocity_1e5_m_per_s": 1.6, "resistivity_times_mean_free_path_1e-16_ohm_m2": 24.9, "lowest_plasma_frequency_eV": 1.07, "highest_plasma_frequency_eV": 2.43, "resistivity_times_mean_free_path_along_best_axis_1e-16_ohm_m2": 15.7, "resistivity_times_mean_free_path_along_worst_axis_1e-16_ohm_m2": 62.2}, "ground_state": {"method": "r²SCAN", "program": "dft", "energy_above_hull_meV_per_atom": 86, "magnetic_order": "antiferromagnetic", "kind_of_order_is_decided_in_this_method": false}, "notes_on_the_results": {"notes": ["The plasma frequency is 2.43 eV along b, 1.80 along a and 1.07 along c, with a root mean square of 1.85. On their own k-mesh, these sums have 0.47 states per eV and atom at the Fermi level.", "The resistivity times λ is 15.7 × 10⁻¹⁶ Ω m² along b, 24.7 along a and 62.2 along c, with a harmonic mean of 24.9.", "The remaining notes are on the crystal's structure and ground state.", "The magnetic order is undecided, since the lowest states are too close to rank with confidence.", "In its magnetic order, a distortion strains the crystal by up to 0.5% and shifts atoms by up to 0.02 Å, which is averaged out in the structure that is given."]}, "run_times": {"this_property": ["r²SCAN single point with band energies, 6 runs (20 atoms, 540 k-points, spin-polarised): from 81 s (bands at 113 k-points) to 2.2 min (bands at 396 k-points) on 16 vCPUs (AMD EPYC), summing to 11 min.", "BoltzTraP2, band interpolation and Boltzmann transport, 3 runs (20 atoms, 14 bands): from 5 s (113 irreducible k-points) to 8 s (792 irreducible k-points) on 4 vCPUs (AMD EPYC), summing to 19 s.", "Together these used 3.1 vCPU-hours."]}}